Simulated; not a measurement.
{"formula": "GeTa2O6", "space_group": "Cc", "property": "phonon spectrum", "method": {"name": "harmonic phonons by finite displacements in r²SCAN", "program": "The DFT code for the forces and phonopy 4.13 for the interpolation, with our own scripts for the force constants and sums", "known_error": "In our tests of r²SCAN on insulators without moments, the highest optical frequency at Γ, without any longitudinal shift, was typically 1.3% from the measured one (91 crystals) and the entropy at 298 K 1.2% (62), with nine in ten within about 6 and 4%, but one soft polar mode was 30% too low."}, "notes": ["The force constants are from frozen waves at 6 distinct wavevectors, on a superlattice that is at least 9 Å across.", "The LO–TO splitting is from Born charges and ε∞ found by perturbation theory with r²SCAN.", "The optical frequencies at Γ are without the shift of the longitudinal modes.", "On a superlattice under 10 Å across the displacements may be off by 5% or more, since it has few of the long waves on which they rest.", "The sums over the modes are given whether or not the crystal survives to each temperature, and leave out anharmonicity and thermal expansion.", "An instability between the calculated wavevectors could be missed, as could a weak one to a uniform strain.", "The Debye temperature is that of a Debye spectrum with the same mean frequency, and can lie far from the usual one, which rests on the sound waves.", "The dispersion's lines are in the reciprocal axes of the conventional cell, and run from Γ up to the wave that doubles the primitive cell. A point with * is interpolated, which is least sure for the lowest branches, and can make a real mode imaginary. At ζ = 0 the longitudinal modes have their shift for that direction. On a superlattice under 10 Å across, a low mode with * can be off by half or more, as one was in our test of HfVGe.", "Wavevectors q are in the reciprocal axes of the conventional cell.", "The values leave out spin–orbit coupling.", "The remaining notes are on the crystal's structure and ground state.", "The gap in r²SCAN is typically 20 to 30% too narrow, by our tests."], "structure": {"cell": {"a": 16.9, "b": 4.856, "c": 5.547, "beta": 90.03}, "sites": [["Ge", "4a", 0, 0.1912, 0], ["Ta", "4a", 0.1637, 0.2474, 0.3718], ["Ta", "4a", 0.3268, 0.2544, 0.0341], ["O", "4a", 0.0618, 0.0775, 0.2991], ["O", "4a", 0.1348, 0.4578, 0.6354], ["O", "4a", 0.2103, 0.0627, 0.0495], ["O", "4a", 0.2738, 0.436, 0.3448], ["O", "4a", 0.3502, 0.044, 0.7607], ["O", "4a", 0.4235, 0.4244, 0.0804]], "relaxed_in": "r²SCAN", "starting_structure": "a guess, made by putting other elements into another crystal's structure, and relaxing or resizing it with learned potentials"}, "values": {"has_imaginary_modes": false, "highest_frequency_cm-1": 959, "optical_frequencies_at_gamma_cm-1": [77, 85, 92, 112, 118, 125, 128, 153, 168, 169, 176, 187, 189, 201, 211, 226, 230, 242, 246, 253, 256, 264, 266, 300, 305, 327, 337, 338, 348, 368, 387, 398, 421, 434, 448, 450, 461, 465, 465, 484, 500, 568, 578, 578, 668, 698, 712, 714, 854, 907, 936], "highest_longitudinal_frequency_at_gamma_cm-1": 944, "frequencies_at_zone_boundary_cm-1": {"q = (1, 0, 0)": [38, 43, 66, 77, 78, 89, 107, 117, 124, 128, 140, 166, 177, 178, 182, 198, 204, 214, 230, 233, 240, 246, 257, 262, 272, 284, 301, 304, 318, 322, 356, 376, 386, 394, 401, 402, 422, 441, 452, 465, 465, 474, 494, 566, 577, 578, 664, 676, 712, 714, 731, 890, 908, 935], "q = (1/2, 1/2, 1/2)": [66, 72, 81, 85, 93, 104, 107, 109, 110, 133, 157, 164, 178, 184, 193, 206, 217, 218, 235, 245, 250, 258, 274, 278, 291, 297, 325, 331, 336, 342, 357, 360, 370, 377, 381, 389, 397, 418, 453, 456, 466, 469, 489, 521, 562, 578, 594, 597, 734, 735, 861, 865, 903, 907], "q = (1/2, 1/2, 0)": [73, 75, 81, 99, 105, 122, 129, 135, 143, 147, 152, 160, 168, 170, 174, 189, 206, 213, 215, 238, 244, 251, 260, 282, 288, 293, 296, 308, 326, 345, 349, 358, 361, 381, 392, 403, 410, 443, 457, 469, 488, 491, 504, 510, 561, 574, 626, 668, 688, 759, 772, 830, 934, 959], "q = (0, 0, 1/2)": [75, 75, 95, 95, 103, 103, 141, 141, 147, 147, 157, 157, 168, 168, 198, 198, 212, 212, 227, 227, 248, 248, 265, 265, 272, 272, 327, 327, 338, 338, 367, 367, 396, 396, 405, 405, 430, 430, 452, 452, 480, 480, 499, 499, 576, 576, 610, 610, 746, 746, 871, 871, 916, 916], "q = (1, 0, 1/2)": [77, 77, 93, 93, 111, 111, 135, 135, 149, 149, 159, 159, 178, 178, 186, 186, 202, 202, 220, 220, 251, 251, 258, 258, 294, 294, 317, 317, 344, 344, 367, 367, 382, 382, 407, 407, 424, 424, 457, 457, 473, 473, 510, 510, 571, 571, 618, 618, 746, 746, 869, 869, 917, 917]}, "dispersion_cm-1": {"(ζ, 0, 0)": {"ζ = 0": [0, 0, 0, 77, 85, 92, 112, 118, 125, 129, 163, 168, 175, 179, 187, 190, 207, 211, 230, 242, 246, 246, 253, 257, 266, 268, 300, 305, 327, 338, 348, 353, 387, 398, 400, 421, 434, 450, 451, 461, 465, 465, 484, 568, 577, 578, 664, 678, 713, 714, 731, 890, 907, 936], "ζ = 1/2*": [25, 28, 50, 73, 86, 86, 109, 117, 127, 128, 153, 170, 173, 178, 185, 192, 206, 213, 230, 239, 240, 247, 255, 263, 265, 278, 300, 303, 324, 330, 354, 358, 389, 395, 401, 416, 426, 442, 451, 465, 465, 469, 490, 567, 577, 578, 664, 677, 713, 714, 731, 890, 908, 935], "ζ = 1": [38, 43, 66, 77, 78, 89, 107, 117, 124, 128, 140, 166, 177, 178, 182, 198, 204, 214, 230, 233, 240, 246, 257, 262, 272, 284, 301, 304, 318, 322, 356, 376, 386, 394, 401, 402, 422, 441, 452, 465, 465, 474, 494, 566, 577, 578, 664, 676, 712, 714, 731, 890, 908, 935]}, "(0, ζ, 0)": {"ζ = 0": [0, 0, 0, 77, 85, 92, 112, 118, 128, 129, 153, 168, 169, 176, 189, 192, 201, 224, 226, 231, 244, 251, 256, 264, 266, 300, 304, 327, 336, 337, 343, 360, 368, 388, 398, 422, 435, 448, 452, 461, 465, 478, 500, 561, 570, 578, 625, 668, 698, 714, 812, 854, 935, 944], "ζ = 1/2*": [74, 76, 83, 96, 104, 125, 128, 135, 140, 146, 155, 160, 168, 170, 174, 188, 207, 212, 216, 238, 244, 250, 259, 283, 289, 291, 294, 312, 325, 344, 349, 358, 363, 379, 393, 403, 410, 442, 460, 466, 485, 493, 505, 508, 562, 573, 626, 668, 688, 759, 772, 831, 933, 959], "ζ = 1": [38, 43, 66, 77, 78, 89, 107, 117, 124, 128, 140, 166, 177, 178, 182, 198, 204, 214, 230, 233, 240, 246, 257, 262, 272, 284, 301, 304, 318, 322, 356, 376, 386, 394, 401, 402, 422, 441, 452, 465, 465, 474, 494, 566, 577, 578, 664, 676, 712, 714, 731, 890, 908, 935]}, "(0, 0, ζ)": {"ζ = 0": [0, 0, 0, 77, 86, 92, 112, 118, 125, 128, 158, 168, 172, 186, 187, 195, 211, 213, 229, 230, 242, 246, 253, 260, 264, 300, 305, 316, 337, 338, 348, 364, 387, 398, 414, 421, 434, 449, 450, 461, 465, 484, 489, 531, 568, 578, 584, 684, 713, 713, 854, 860, 907, 936], "ζ = 1/4*": [42, 54, 76, 90, 97, 110, 112, 121, 133, 134, 156, 166, 175, 187, 187, 199, 212, 221, 222, 238, 239, 245, 249, 258, 275, 293, 307, 335, 336, 344, 346, 370, 381, 395, 418, 421, 424, 437, 453, 456, 477, 483, 485, 519, 570, 585, 589, 637, 722, 759, 833, 891, 901, 931], "ζ = 1/2": [75, 75, 95, 95, 103, 103, 141, 141, 147, 147, 157, 157, 168, 168, 198, 198, 212, 212, 227, 227, 248, 248, 265, 265, 272, 272, 327, 327, 338, 338, 367, 367, 396, 396, 405, 405, 430, 430, 452, 452, 480, 480, 499, 499, 576, 576, 610, 610, 746, 746, 871, 871, 916, 916]}}, "density_of_states": {"bin_width_cm-1": 50, "percent_of_modes": [1, 8, 10, 11, 10, 8, 8, 9, 6, 9, 2, 5, 2, 1, 2, 2, 1, 2, 3, 0]}, "mean_frequency_cm-1": 357, "mean_frequency_by_element_cm-1": {"Ge": 175, "Ta": 181, "O": 445}, "debye_temperature_of_the_mean_frequency_K": 684, "widest_gap_cm-1": 0, "zero_point_energy_meV_per_atom": 66.3, "vibrational_free_energy_meV_per_atom": {"50 K": 66, "100 K": 64, "200 K": 55, "298 K": 37, "600 K": -51, "1000 K": -225}, "vibrational_entropy_J_per_K_mol_atoms": {"50 K": 1.4, "100 K": 5.2, "200 K": 13.4, "298 K": 20.3, "600 K": 35.3, "1000 K": 47.4}, "isochoric_heat_capacity_J_per_K_mol_atoms": {"50 K": 3.1, "100 K": 8.3, "200 K": 15.4, "298 K": 19.1, "600 K": 23.1, "1000 K": 24.2}, "isochoric_specific_heat_at_298_K_J_per_g_K": 0.324, "mean_on_site_force_constant_N_per_m": {"Ge": 174, "Ta": 518, "O": 230}, "rms_displacement_along_one_axis_at_298_K_Å": {"Ge": 0.085, "Ta": 0.059, "O": 0.081}, "rms_displacement_along_one_axis_at_0_K_Å": {"Ge": 0.042, "Ta": 0.027, "O": 0.056}, "rms_displacement_by_axis_at_298_K_Å": {"Ge": {"a": 0.079, "b": 0.076, "c": 0.098}, "Ta": {"a": 0.06, "b": 0.06, "c": 0.057}, "O": {"a": 0.08, "b": 0.084, "c": 0.079}}}, "ground_state": {"method": "r²SCAN", "program": "dft", "energy_above_hull_meV_per_atom": 18, "magnetic_order": "none"}, "notes_on_the_results": {"notes": ["The zone's boundary is listed only where a wave doubles the cell. The softest mode there has 83% of its kinetic energy on Ta and 15% on O, and moves the atoms mostly along c.", "The spectrum has no gap wider than 6 cm⁻¹."]}, "run_times": {"this_property": ["r²SCAN single point (18 atoms, 96 k-points): 34 s on 4 vCPUs (AMD EPYC).", "r²SCAN single point, 243 runs: from 9 s (18 atoms, 96 k-points) to 56 s (36 atoms, 48 k-points) on 16 vCPUs, summing to 97 min.", "r²SCAN DFPT permittivity and Born charges with their ground state (18 atoms, 72 k-points, further k-points of its own for the field's response): 17 s on 16 vCPUs (AMD EPYC).", "phonopy, phonon spectrum and thermal properties from given force constants (18 atoms): 8 s on 4 vCPUs (AMD EPYC).", "phonopy, phonon density of states from given force constants (18 atoms): 4 s on 4 vCPUs (AMD EPYC).", "phonopy, phonon dispersion from given force constants (18 atoms): 2 s on 4 vCPUs (AMD EPYC).", "Together these used 26 vCPU-hours."]}}